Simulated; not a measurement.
{"reaction": "Ru(acac)2(CO) + SiH3NHSiH3 → RuH(N(SiH3)2)(acac)2(CO)", "site": "SiH3NHSiH3 stands for an imide bridge. The surface is silicon nitride.", "fragment": "Ru(acac)2(CO) is a fragment of the precursor Ru(acac)2(CO)2, and the cost of making it is left out.", "what": "Oxidative addition. It breaks H–N, and makes Ru–H and Ru–N.", "abbreviations": {"acac": "acetylacetonate, C5H7O2"}, "about": "In area-selective deposition, unwanted growth often starts at a few sites or flaws of the surface that should stay bare. This is one first reaction at such a site, of a precursor, a fragment of one, an inhibitor, a co-reactant or a by-product. The second reactant is a small molecule that stands for one site of a surface, and its other groups only cap the bonds that would go on into the solid. It's free in the gas, so it lacks the solid's stiffness, crowding and neighbouring sites, and a cap that bends round and binds can set a value or a trend. Each molecule is taken as a monomer, though some dimerise, as many of Al's do. The entropies and rates are those of two free molecules, so they don't give a chance of sticking to a surface. The reaction was listed by rule, so the same pair may react faster in another way, and its molecules may never have been made. A complex may be held by a cap, and needn't be the lowest. Formulas show which atoms were joined at the start, and no multiple bonds.", "method": {"program": "PySCF 2.15.1, in Gaussian basis sets with density fitting. Elements beyond Kr have scalar-relativistic core potentials, and lighter ones no relativity.", "search": "The learned potential OrbMol-v2 searched each molecule's shapes, conformers and spins. It sought the path from random guesses with the bonds half made, and by drawing the free molecules together, and followed each saddle down on both sides. Isomers of one complex are taken to interconvert freely.", "structures": "The lowest few forms of each molecule and the lowest path's saddles were relaxed in ωB97X-D3(BJ), in def2-TZVP with def2-SVP on C and H. So were that path's intermediates, and the reactants' complex and the deepest one where the potential binds them by over 34 kJ/mol, in one whole spin. That functional also gave the harmonic vibrations (by finite differences), the dipoles, the Mayer bond orders and the Hirshfeld charges, whose free atoms are spherical, spin-restricted Hartree–Fock ones.", "energies": "Single points on those structures in def2-TZVPD, with no counterpoise correction. ωB97M-V is the main method, and each molecule has the spin that is lowest in it. Open shells are unrestricted, and so is a singlet saddle, pair's complex or molecule with a partly filled d shell, where ωB97X-D3(BJ) finds that lower. Those states were tested for stability only in that functional, from which the others start. The d⁰ molecules of Cr, Ru and Os were tested too, unless a doubt says otherwise, but are taken as open shells only where all four functionals prefer that by 8 kJ/mol or more, since exact exchange favours it. Other singlet molecules are restricted and untested. r²SCAN has no exact exchange, and usually puts barriers too low. Spin–orbit coupling is left out, but for the levels of free O, OH and halogen atoms, which are from separate first-order PBE0 runs in our DFT code.", "thermal_terms": "Ideal gases at 1 bar, of rigid rotors with unscaled harmonic vibrations, each in one conformer. The entropy of modes under about 100 cm⁻¹ is damped by Grimme's formula. All the methods share these terms.", "rates": "Transition-state theory from the free reactants over each saddle, with Eckart's tunnelling. That is in series with their meeting, as hard spheres 5 Å across, and with the products' parting, by detailed balance with such a meeting (or for a single product, with its falling apart at kT/h). They're forward rates, in the limit of high pressure, with any complex in a steady state. An error of 10 kJ/mol changes one eightfold at 300 °C. The shared entropies' error can be tenfold too, and isn't in the spread."}, "known_errors": ["Against measurements on small molecules, ωB97M-V missed three of our five marks. Its reaction enthalpies are off by 7 kJ/mol on average (8%) in 27 cases with no transition metal, which passed, and by 20 (24%) in 14 with one, which missed. Its 16 rates of abstraction are off threefold on average, which passed. Its 12 other rates are off twentyfold, and their changes between like cases by 106%, which missed. The worst are its only two of transition metals: Ti(NMe2)4 with NH3 is ten million times too slow, for no known reason, and Fe(CO)4 with H2, which changes spin, 20,000 times too fast. Its 20 activation energies are off by 7 kJ/mol (42%), which missed. In that order CCSD(T), which lacks that Ti case, is off by 6%, 16%, elevenfold, eightfold and 21%. Four more cases have no calculated rate. Nearly all the rates are of silanes and germanes, and none is of Mo, W, Ru, Rh or Ir, nor of an exchange between centres, a silylation, an addition to an oxo or a transfer of O.", "In 47 random cases with a rate, most of them small, a separate search from other random starts gave one over ten times higher in 1 (2%), by 300,000 times, and over ten times lower in 2.", "DFT refines only the potential's lowest saddle for a stage, unless that fails. ", "No site's model was checked against a measurement on a surface. So a small difference between two sites may be chance."], "molecules": {"Ru(acac)2(CO)": {"spin": "singlet", "charges_e": ["Ru +0.49"], "dipole_D": 1.75, "symmetry_number": 2}, "SiH3NHSiH3": {"spin": "singlet", "reacting_bonds": ["H–N 1.01 Å, order 0.91"], "dipole_D": 0.92, "symmetry_number": 2}, "RuH(N(SiH3)2)(acac)2(CO)": {"spin": "singlet", "reacting_bonds": ["Ru–H 1.59 Å, order 0.68", "Ru–N 2.06 Å, order 0.72"], "charges_e": ["Ru +0.55"], "dipole_D": 5.85, "symmetry_number": 1}}, "the_parted_bond_in_the_product": "H–N 3.25 Å, order 0.00", "reaction_enthalpy_at_298_K_kJ_mol": {"ωB97M-V": 91.4, "PW6B95-D3(BJ)": 97.6, "PBE0-D3(BJ)": 90.9, "r²SCAN-D4": 64.4, "range": "33.2 kJ/mol, 39% of their mean size", "signs": "agree"}, "of_which_zero_point_kJ_mol": 1.1, "reaction_entropy_at_298_K_J_mol_K": -201.0, "ωB97M-V_reaction_free_energy_at_1_bar_kJ_mol": {"100 °C": 166.4, "200 °C": 186.2, "300 °C": 205.7, "400 °C": 225.0}, "paths": [{"whole_spin": "singlet", "tries": 308, "path": "The lowest found. A lower one may exist.", "stages": [{"saddle_between": "the reactants' complex and the product, by descents on the potential, whose saddle is like this one", "imaginary_mode_cm-1": "201i", "enthalpy_over_the_free_reactants_at_298_K_kJ_mol": {"ωB97M-V": 115.5, "PW6B95-D3(BJ)": 116.5, "PBE0-D3(BJ)": 109.2, "r²SCAN-D4": 80.0, "range": "36.5 kJ/mol, 35% of their mean size", "signs": "agree"}, "of_which_zero_point_kJ_mol": -0.4, "entropy_at_298_K_J_mol_K": -209.6, "parting": ["H–N 2.65 Å, order 0.00"], "forming": ["Ru–H 1.63 Å, order 0.55", "Ru–N 2.05 Å, order 0.73"], "other_bonds_between_the_two": ["C–H 1.37 Å, order 0.40"], "charge_on_the_first_reactants_atoms_e": 0.42, "structure_Å": "Ru 0.00 0.00 0.00; C 2.97 -3.12 -0.03; H 2.84 -3.37 -1.10; H 3.11 -4.04 0.55; H 3.87 -2.49 0.05; C 1.77 -2.33 0.43; O 1.60 -1.24 -0.20; C 0.97 -2.81 1.47; H 1.22 -3.79 1.89; C -0.07 -2.09 2.07; C -0.81 -2.65 3.25; H -0.80 -1.92 4.07; H -0.39 -3.61 3.59; H -1.86 -2.80 2.95; O -0.45 -0.92 1.72; C -3.11 2.33 1.80; H -3.62 2.66 0.89; H -3.11 3.13 2.55; H -3.66 1.46 2.19; C -1.71 1.88 1.45; O -1.70 0.97 0.54; C -0.61 2.45 2.09; H -0.84 3.23 2.82; C 0.75 2.12 1.92; C 1.79 2.87 2.73; H 1.34 3.63 3.39; H 2.50 3.34 2.05; H 2.35 2.14 3.34; O 1.22 1.23 1.15; C -0.23 1.21 -1.36; O -0.52 2.00 -2.14; Si -2.82 -1.49 -0.60; H -3.09 -1.57 0.87; H -3.66 -0.36 -1.11; H -3.37 -2.73 -1.21; N -1.16 -1.38 -0.97; H 0.82 0.34 -1.37; Si -0.44 -2.29 -2.21; H 0.51 -1.44 -3.01; H 0.36 -3.46 -1.75; H -1.46 -2.83 -3.16"}], "lowest_complexes_found": [{"what": "the reactants' complex", "enthalpy_over_the_free_reactants_at_298_K_kJ_mol": {"ωB97M-V": -106.5, "PW6B95-D3(BJ)": -93.0, "PBE0-D3(BJ)": -91.5, "r²SCAN-D4": -99.4, "range": "15.0 kJ/mol, 15% of their mean size", "signs": "agree"}, "entropy_at_298_K_J_mol_K": -199.1, "parting": ["H–N 1.02 Å, order 0.88"], "forming": ["Ru–H 2.59 Å, order 0.03", "Ru–N 2.17 Å, order 0.42"], "charge_on_the_first_reactants_atoms_e": -0.09}]}], "rates": {"°C": [100, 200, 300, 400], "log10_rate_constant_cm3_per_molecule_and_s": {"ωB97M-V": [-33.5, -29.8, -27.4, -25.7], "PW6B95-D3(BJ)": [-33.6, -29.9, -27.5, -25.7], "PBE0-D3(BJ)": [-32.6, -29.1, -26.8, -25.2], "r²SCAN-D4": [-28.5, -25.9, -24.2, -22.9], "range": [5.1, 4.0, 3.3, 2.8]}, "ωB97M-V_log10_chance_per_collision": [-23.9, -20.3, -17.9, -16.2], "ωB97M-V_limited_at_300_°C_by": "a saddle", "ωB97M-V_tunnelling_factor_at_the_highest_saddle": [1.0, 1.0, 1.0, 1.0]}, "doubts": ["Some of these results are doubtful; see the notes after them."], "notes_on_the_results": {"doubts": ["In ωB97X-D3(BJ) RuH(N(SiH3)2)(acac)2(CO) has a singlet form at least 208 kJ/mol lower, in which a new H–N bond has formed and a ligand has left the Ru, so it may not last.", "The product's values are for its lowest isomer, whose new ligands are 125° apart. The path may end in a higher isomer that has them side by side, and no way between the two was sought."]}, "run_times": ["search over shapes, conformers and spins, with the learned potential OrbMol-v2, 2 runs (31 to 41 atoms): 160 to 455 s each on 16 vCPUs (AMD EPYC).", "ωB97X-D3(BJ) relaxations and vibrations, and single points in four functionals, in PySCF (31 atoms): 7,491 s on 16 vCPUs (Intel Xeon).", "search over shapes, conformers and spins, with the learned potential OrbMol-v2 (10 atoms): 15 s on 4 vCPUs (AMD EPYC).", "ωB97X-D3(BJ) relaxations and vibrations, and single points in four functionals, in PySCF (10 atoms): 154 s on 4 vCPUs (Intel Xeon).", "ωB97X-D3(BJ) relaxations and vibrations, and single points in four functionals, in PySCF (41 atoms): 26,953 s on 32 vCPUs (AMD EPYC).", "search for a reaction's path, with the learned potential OrbMol-v2, 3 runs (41 atoms): 1,673 to 5,106 s each on 16 vCPUs (AMD EPYC, Intel Xeon).", "ωB97X-D3(BJ) saddle search and vibrations, and single points in four functionals, in PySCF (41 atoms): 22,370 s on 32 vCPUs (Intel Xeon).", "ωB97X-D3(BJ) relaxation of a complex, its vibrations, and single points in four functionals, in PySCF (41 atoms): 16,417 s on 32 vCPUs (Intel Xeon)."]}